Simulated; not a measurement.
{"formula": "Y6Zn23P", "space_group": "Fm-3m", "property": "plasma frequency and Fermi velocity", "method": {"name": "r²SCAN", "program": "The DFT code and BoltzTraP2 26.3.1", "known_error": "In our tests on 28 metals, its plasma frequencies missed the measured ones by 13% in the median and were mostly too high, most of all in the magnets Fe and FeSn, at 1.7 and 2.6 times the measured."}, "notes": ["BoltzTraP2 interpolated the bands from 752 irreducible k-points. The sums over the Fermi surface are at 300 K, without spin–orbit coupling. The plasma frequency is Drude's, unscreened. All electrons are taken to have one mean free path λ, which isn't calculated. Correlations that make electrons heavier are left out."], "values": {"plasma_frequency_eV": 3.25, "rms_fermi_velocity_1e5_m_per_s": 4.8, "resistivity_times_mean_free_path_1e-16_ohm_m2": 24.0}, "structure": {"cell": {"a": 12.655}, "sites": [["Y", "24e", 0.2864, 0, 0], ["Zn", "4a", 0, 0, 0], ["Zn", "24d", 0, 0.25, 0.25], ["Zn", "32f", 0.1254, 0.1254, 0.1254], ["Zn", "32f", 0.3276, 0.3276, 0.3276], ["P", "4b", 0.5, 0.5, 0.5]], "relaxed_in": "r²SCAN", "starting_structure": "a guess, made by putting other elements into another crystal's structure, and relaxing or resizing it with learned potentials"}, "ground_state": {"method": "r²SCAN", "program": "dft", "energy_above_hull_meV_per_atom": 0, "magnetic_order": "none"}, "notes_on_the_results": {"notes": ["On their own k-mesh, these sums have 0.30 states per eV and atom at the Fermi level."]}, "run_times": {"this_property": ["r²SCAN single point with band energies, 11 runs (30 atoms, 5×5×5 k-mesh): from 11 s (bands at 16 k-points) to 2.7 min (bands at 752 k-points) on 16 vCPUs (Intel Xeon), summing to 11 min.", "BoltzTraP2, band interpolation and Boltzmann transport, 6 runs (30 atoms, 7 bands): from 2 s (16 irreducible k-points) to 11 s (752 irreducible k-points) on 4 vCPUs (AMD EPYC), summing to 29 s.", "Together these used 2.9 vCPU-hours."]}}